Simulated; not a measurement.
{"material": "Im-3m Fe(110) on C2/c Ta₂O₅(100)", "family": "metals on semiconductors and insulators", "design": {"substrate": "Ta2O5", "film": "Fe", "fit": 1}, "method": "One abrupt interface between two stoichiometric slabs in vacuum, at 0 K, with the film strained to the substrate. Indices are on the axes of each space group's standard setting. Each crystal was relaxed beforehand in r²SCAN+rVV10 in VASP. The learned potential PET-MAD ranked its faces and endings, and with D3 chose the arrangement, and but for magnetic metals and some other magnets set the film's thinning and inner displacements and each slab's far face, which DFT holds as they are. r²SCAN+rVV10 in our DFT code (PAW, 480 eV, dipole correction) relaxed up to 6 Å on each side of the interface, and the same atoms of each slab alone, for up to three pairs of endings. The values are those of the pair with the highest work of separation less the cost of its two cuts, which is the potential's less what the bare slabs gain in DFT. Band edges are those of the unstrained bulk crystals in HSE06, plus any spin–orbit shift from r²SCAN in VASP, lined up by the atoms' potentials in each slab's middle, and followed to the interface along any field there.", "check_against_measurements": {"summary": "The barriers were compared with published measurements on 249 pairs, whatever face was measured and with a pair's two barriers related by its measured gap, and were 0.45 eV off for electrons and 0.53 for holes (root mean square), with the largest misses on wide gaps. Their differences between two substrates under one metal beat predicting none, though for electrons only narrowly without the gaps of over 5 eV, but those between two metals on one substrate didn't: they were 0.44 eV off against 0.38, though 70% of those measured at 0.2 eV or more had the right sign. The works were compared with those of 62 pairs, mostly from liquid drops on ceramics or glass and then raised by 28% (the median by which the solid metals' calculated surface energies exceed their liquids' measured surface tensions), and were 0.76 J/m² too high on average, most of all on nitrides, SiC and diamond, and their differences were worse than predicting none (1.04 against 0.54 J/m²). The dipole is unchecked. Where two metals' barriers were calculated to differ by 0.65 eV or more, the measured difference was typically a third of that, so a ranking of metals is the calculation's, and may not hold in real contacts. The 25 electron barriers that were calculated at 0.6 eV or less, with 1.5 eV or more for holes, were 0.5 eV too low on average. About a fifth of the library was added after this comparison: most of its magnets, ordered alloys and semimetals, every crystal of over 24 atoms, and those with Pr, Nd or a noble gas. Eleven electron barriers with those metals, seven of them Cr's, were then 0.77 eV off, or 0.43 without Cr on BN, which was 2.2 eV too low. Three more were stopped unfinished.", "properties": {"electron barrier": {"bar": "missed, with an error in a change of substrate of 0.63 eV, against a bar of 0.40 and 1.31 for predicting no change", "least_change_taken_as_resolved": "0.65 eV"}, "hole barrier": {"bar": "missed, with an error in a change of substrate of 0.80 eV, against a bar of 0.40 and 1.71 for predicting no change", "least_change_taken_as_resolved": "0.8 eV"}}, "failed": {"a barrier's change between two metals on one substrate": "an error of 0.44 eV, against a bar of 0.40 and 0.38 for predicting no change", "work of separation": "an error in a change of 1.04 J/m², against a bar of 0.45 and 0.54 for predicting no change"}}, "known_limit": "Against measurements of liquid metals on crystals with a gap, this method's works of separation did worse than predicting no change. They are those of ideal, clean faces, and can be many times the measured ones, above all on diamond, SiC and nitrides. Our DFT code often warns that a k-mesh, which is shifted off Γ, lacks the crystal's symmetry. For 107 bulk crystals with that warning, the HSE06 gaps were within 0.1 eV of VASP's. Its effect on the slabs is untested.", "warnings": ["This is the B form of Ta₂O₅, which is made under pressure, and not the form of usual films.", "Nothing tests how far the two crystals would react in time, or whether this interface could be grown. Other faces, endings or oxygen contents can give very different values."], "substrate": {"formula": "Ta2O5", "space_group": "C2/c", "lattice_lengths_A": [12.798, 4.838, 5.511], "face": "(100)", "cells_in_the_ending": 1, "outer_planes_before_relaxing": "O₂, Ta₂ at 0.8 Å, O₂ at 1.2 Å, O₂ at 2.5 Å", "on_the_relaxed_bare_face": "each element's outermost atom lies at a depth of 0.0 Å for O and 0.8 Å for Ta", "hse06_gap_eV": 4.69, "r2scan_rvv10_gap_without_spin_orbit_coupling_eV": 3.68, "spin_orbit_coupling_included": true, "bare_ionisation_energy_eV": 8.86, "bare_electron_affinity_eV": 4.18}, "film": {"formula": "Fe", "space_group": "Im-3m", "lattice_lengths_A": [2.855, 2.855, 2.855], "face": "(110)", "cells_in_the_ending": 1, "outer_planes_before_relaxing": "Fe, Fe at 2.0 Å", "note": "The lattice lengths are the unstrained crystal's, and the bare levels the strained film's.", "bare_work_function_eV": 4.9}, "fit": "9 cells of Fe(110) on 2 of Ta₂O₅(100), with [1-13] along [010], in 53.3 Å² and 138 atoms; the film is strained by +3.6% and −0.8% in the plane and −1.6% along its normal", "values": {"electron_barrier_eV": 0.95, "hole_barrier_eV": 3.73, "work_of_separation_J_per_m2": 1.72, "shortest_distance_across_A": 1.92, "interface_dipole_eV": -0.22}, "standard_errors": {}, "definitions": {"electron_barrier_eV": "The substrate's conduction edge less the Fermi level.", "hole_barrier_eV": "The Fermi level less the substrate's valence edge.", "work_of_separation_J_per_m2": "The energy to part the interface into two relaxed slabs, with the film still strained.", "shortest_distance_across_A": "The shortest distance between an atom of the substrate and one of the film.", "interface_dipole_eV": "How far joining raises the film's levels against the substrate's, from where a common vacuum level puts them."}, "search": ["the learned potential PET-MAD, with D3's dispersion, relaxed 32 placings, and has a work of separation of 2.32 J/m² for this one", "Ta₂O₅ ends, before relaxing and in one cell of its face, in O₂, Ta₂ at 0.8 Å, O₂ at 1.2 Å, O₂ at 2.5 Å", "the potential has no spin, and was given Cr in place of Fe", "in the search, ferromagnetic Fe kept its bulk's structure throughout"], "other_endings": [], "bonding": "shortest distance across 1.92 Å (Fe–O, the film's atom first); contacts within 1.17 times their covalent radii and 0.7 Å of both atoms' shortest: Fe–O 13.1 per nm² at 1.92–2.18 Å, Fe–Ta 5.6 per nm² at 2.52–2.98 Å", "structure": {"cell_A": [[4.838, 0.0, 0.0], [0.0, 11.022, 0.0], [0.0, 0.0, 43.2]], "symbols": "O O Ta Ta O O O O O O Ta Ta O O O O Ta Ta O O O O O O Ta Ta O O O O Ta Ta O O O O O O Ta Ta O O O O Ta Ta O O O O O O Ta Ta O O O O Ta Ta O O O O O O Ta Ta O O O O Ta Ta O O O O O O Ta Ta O O Fe Fe Fe Fe Fe Fe Fe Fe Fe Fe Fe Fe Fe Fe Fe Fe Fe Fe Fe Fe Fe Fe Fe Fe Fe Fe Fe Fe Fe Fe Fe Fe Fe Fe Fe Fe Fe Fe Fe Fe Fe Fe Fe Fe Fe Fe Fe Fe Fe Fe Fe Fe Fe Fe", "substrate_atoms": 84, "positions_from_the_learned_potential_A": [[0.14, 5.14, 7.06], [4.69, 2.39, 7.05], [1.07, 3.65, 7.86], [3.75, 0.89, 7.86], [2.27, 2.12, 7.87], [2.56, 4.88, 7.87], [4.34, 0.99, 9.66], [0.49, 3.74, 9.66], [2.7, 2.86, 11.0], [2.14, 0.11, 11.0], [3.64, 1.34, 11.39], [1.2, 4.09, 11.39], [4.49, 5.05, 12.2], [0.35, 2.29, 12.2], [2.77, 1.22, 13.31], [2.07, 3.98, 13.31], [3.61, 4.94, 14.13], [1.23, 2.19, 14.13], [4.56, 3.41, 14.51], [0.27, 0.66, 14.51], [1.96, 2.55, 15.86], [2.88, 5.3, 15.86], [0.27, 4.44, 17.2], [4.56, 1.68, 17.2], [1.23, 2.91, 17.59], [3.61, 0.15, 17.59], [2.07, 1.12, 18.4], [2.77, 3.88, 18.4], [0.34, 2.8, 19.53], [4.49, 0.03, 19.51], [1.18, 0.99, 20.32], [3.64, 3.75, 20.33], [2.11, 4.98, 20.73], [2.67, 2.25, 20.76], [4.25, 4.2, 22.1], [0.42, 1.34, 22.01], [2.57, 0.57, 23.25], [1.81, 3.56, 24.0], [3.61, 4.35, 23.91], [1.12, 1.8, 23.78], [4.16, 2.44, 24.2], [0.08, 5.74, 24.57], [0.14, 10.65, 7.06], [4.69, 7.9, 7.05], [1.07, 9.16, 7.86], [3.75, 6.4, 7.86], [2.27, 7.63, 7.87], [2.56, 10.39, 7.87], [4.34, 6.5, 9.66], [0.49, 9.25, 9.66], [2.7, 8.37, 11.0], [2.14, 5.62, 11.0], [3.64, 6.85, 11.39], [1.2, 9.61, 11.39], [4.49, 10.56, 12.2], [0.35, 7.8, 12.2], [2.77, 6.73, 13.31], [2.07, 9.49, 13.31], [3.61, 10.45, 14.13], [1.23, 7.7, 14.13], [4.56, 8.93, 14.51], [0.27, 6.17, 14.51], [1.96, 8.06, 15.86], [2.88, 10.81, 15.86], [0.27, 9.95, 17.2], [4.56, 7.19, 17.2], [1.23, 8.42, 17.59], [3.61, 5.66, 17.59], [2.07, 6.63, 18.4], [2.77, 9.39, 18.4], [0.34, 8.31, 19.51], [4.47, 5.56, 19.52], [1.2, 6.5, 20.27], [3.64, 9.26, 20.3], [2.15, 10.48, 20.72], [2.69, 7.74, 20.74], [4.43, 9.62, 22.05], [0.43, 6.85, 22.02], [2.55, 6.05, 24.02], [2.13, 8.83, 23.36], [3.5, 10.07, 23.65], [1.14, 7.25, 23.71], [4.56, 8.4, 24.71], [0.23, 11.01, 24.78], [4.38, 9.06, 36.15], [3.03, 8.45, 34.16], [4.38, 9.06, 32.17], [3.03, 8.45, 30.18], [4.38, 9.06, 28.2], [3.03, 8.45, 26.21], [0.08, 0.49, 36.15], [3.57, 10.9, 34.16], [0.08, 0.49, 32.17], [3.57, 10.9, 30.18], [0.08, 0.49, 28.2], [3.57, 10.9, 26.21], [2.23, 10.29, 36.15], [0.88, 9.67, 34.16], [2.23, 10.29, 32.17], [0.88, 9.67, 30.18], [2.23, 10.29, 28.2], [0.88, 9.67, 26.21], [0.61, 2.94, 36.15], [4.11, 2.33, 34.16], [0.61, 2.94, 32.17], [4.11, 2.33, 30.18], [0.61, 2.94, 28.2], [4.11, 2.33, 26.21], [2.76, 1.71, 36.15], [1.42, 1.1, 34.16], [2.76, 1.71, 32.17], [1.42, 1.1, 30.18], [2.76, 1.71, 28.2], [1.42, 1.1, 26.21], [1.15, 5.39, 36.15], [4.64, 4.77, 34.16], [1.15, 5.39, 32.17], [4.64, 4.77, 30.18], [1.15, 5.39, 28.2], [4.64, 4.77, 26.21], [3.3, 4.16, 36.15], [1.96, 3.55, 34.16], [3.3, 4.16, 32.17], [1.96, 3.55, 30.18], [3.3, 4.16, 28.2], [1.96, 3.55, 26.21], [1.69, 7.84, 36.15], [0.34, 7.22, 34.16], [1.69, 7.84, 32.17], [0.34, 7.22, 30.18], [1.69, 7.84, 28.2], [0.34, 7.22, 26.21], [3.84, 6.61, 36.15], [2.49, 6.0, 34.16], [3.84, 6.61, 32.17], [2.49, 6.0, 30.18], [3.84, 6.61, 28.2], [2.49, 6.0, 26.21]], "relaxed_positions_A": [[0.14, 5.14, 7.06], [4.69, 2.39, 7.05], [1.07, 3.65, 7.86], [3.75, 0.89, 7.86], [2.27, 2.12, 7.87], [2.56, 4.88, 7.87], [4.34, 0.99, 9.66], [0.49, 3.74, 9.66], [2.7, 2.86, 11.0], [2.14, 0.11, 11.0], [3.64, 1.34, 11.39], [1.2, 4.09, 11.39], [4.49, 5.05, 12.2], [0.35, 2.29, 12.2], [2.77, 1.22, 13.31], [2.07, 3.98, 13.31], [3.61, 4.94, 14.13], [1.23, 2.19, 14.13], [4.56, 3.41, 14.51], [0.27, 0.66, 14.51], [1.96, 2.55, 15.86], [2.88, 5.3, 15.86], [0.27, 4.44, 17.2], [4.56, 1.68, 17.2], [1.23, 2.91, 17.59], [3.61, 0.15, 17.59], [2.07, 1.12, 18.4], [2.77, 3.88, 18.4], [0.35, 2.8, 19.53], [4.49, 0.05, 19.53], [1.15, 1.02, 20.44], [3.63, 3.75, 20.29], [2.12, 5.0, 20.72], [2.7, 2.25, 20.74], [4.33, 4.21, 22.01], [0.56, 1.35, 22.16], [2.75, 0.6, 23.37], [2.04, 3.48, 23.93], [3.7, 4.43, 23.78], [1.3, 1.7, 24.12], [4.44, 2.69, 24.32], [0.27, 5.55, 24.49], [0.14, 10.65, 7.06], [4.69, 7.9, 7.05], [1.07, 9.16, 7.86], [3.75, 6.4, 7.86], [2.27, 7.63, 7.87], [2.56, 10.39, 7.87], [4.34, 6.5, 9.66], [0.49, 9.25, 9.66], [2.7, 8.37, 11.0], [2.14, 5.62, 11.0], [3.64, 6.85, 11.39], [1.2, 9.61, 11.39], [4.49, 10.56, 12.2], [0.35, 7.8, 12.2], [2.77, 6.73, 13.31], [2.07, 9.49, 13.31], [3.61, 10.45, 14.13], [1.23, 7.7, 14.13], [4.56, 8.93, 14.51], [0.27, 6.17, 14.51], [1.96, 8.06, 15.86], [2.88, 10.81, 15.86], [0.27, 9.95, 17.2], [4.56, 7.19, 17.2], [1.23, 8.42, 17.59], [3.61, 5.66, 17.59], [2.07, 6.63, 18.4], [2.77, 9.39, 18.4], [0.35, 8.31, 19.49], [4.48, 5.57, 19.49], [1.19, 6.52, 20.3], [3.63, 9.29, 20.28], [2.17, 10.51, 20.75], [2.69, 7.75, 20.73], [4.48, 9.58, 21.99], [0.44, 6.87, 22.03], [2.68, 6.14, 23.99], [2.16, 8.85, 23.52], [3.66, 10.05, 23.62], [1.15, 7.27, 23.74], [4.55, 8.3, 24.65], [0.22, 10.96, 24.63], [4.62, 9.45, 36.25], [3.28, 8.84, 34.27], [4.62, 9.45, 32.28], [3.29, 8.83, 30.28], [4.64, 9.45, 28.27], [3.23, 8.79, 26.27], [0.32, 0.88, 36.25], [3.82, 11.29, 34.27], [0.32, 0.88, 32.28], [3.82, 11.27, 30.32], [0.3, 0.86, 28.36], [3.8, 11.26, 26.32], [2.47, 10.68, 36.25], [1.13, 10.06, 34.27], [2.47, 10.68, 32.28], [1.13, 10.05, 30.3], [2.48, 10.66, 28.33], [1.23, 10.2, 26.24], [0.86, 3.33, 36.25], [4.36, 2.72, 34.27], [0.86, 3.33, 32.28], [4.37, 2.72, 30.33], [0.85, 3.34, 28.34], [4.37, 2.7, 26.27], [3.01, 2.1, 36.25], [1.67, 1.49, 34.27], [3.01, 2.1, 32.28], [1.67, 1.49, 30.32], [3.06, 2.12, 28.39], [1.72, 1.52, 26.59], [1.4, 5.78, 36.25], [4.89, 5.16, 34.27], [1.4, 5.78, 32.28], [4.89, 5.17, 30.28], [1.4, 5.79, 28.27], [4.85, 5.15, 26.35], [3.55, 4.55, 36.25], [2.21, 3.94, 34.27], [3.55, 4.55, 32.28], [2.21, 3.95, 30.3], [3.53, 4.55, 28.29], [2.19, 3.85, 26.28], [1.94, 8.23, 36.25], [0.59, 7.61, 34.27], [1.94, 8.23, 32.28], [0.59, 7.61, 30.28], [1.96, 8.23, 28.3], [0.62, 7.72, 26.42], [4.09, 7.0, 36.25], [2.74, 6.39, 34.27], [4.09, 7.0, 32.28], [2.74, 6.39, 30.29], [4.06, 6.98, 28.27], [2.66, 6.34, 26.16]], "largest_force_eV_per_A": 0.049}, "run_times": ["structure search with the learned potential PET-MAD and D3 (138 atoms): 272 s on 16 vCPUs (AMD EPYC).", "r²SCAN+rVV10 potentials and edges of a bulk crystal in our DFT code (14 atoms): 9 s on 16 vCPUs (Intel Xeon).", "HSE06 band edges of a bulk crystal in our DFT code (14 atoms): 10 s on 16 vCPUs (AMD EPYC).", "r²SCAN+rVV10 relaxation of a slab in our DFT code, 4 runs (54 to 138 atoms): 93 to 3,713 s each on 16 vCPUs (Intel Xeon).", "r²SCAN+rVV10 single point of a slab in our DFT code (138 atoms): 717 s on 60 vCPUs (Intel Xeon).", "r²SCAN+rVV10 single point of a slab in our DFT code, 2 runs (54 to 84 atoms): 138 to 366 s each on 16 vCPUs (Intel Xeon)."]}